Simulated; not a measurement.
{"film": "amorphous Sn–Zn oxide (Sn:Zn = 2:1)", "defect": "an oxygen vacancy", "series": "Oxygen vacancies in amorphous Sn–Zn oxide (Sn:Zn = 2:1), from site to site", "method": "Plane-wave PAW DFT in our DFT code, at the one k-point (¼, ¼, ¼) and at the film's own fixed lattice. r²SCAN found the structures, with the middle of a smooth cutoff at 330 eV in the searches and then at 540 eV. HSE06, DD-PBE0 and HISS are single points at those structures, at 510 eV. DD-PBE0 has 1/ε∞ = 0.261 of exact exchange, by the film's calculated ε∞, and HISS is a double range-separated hybrid. An even number of electrons was relaxed without spin, and then tested for a lower magnetic state in r²SCAN, but in the hybrids only at saddles with a narrow gap. \"HSE06, relaxed\" is no single point, but has each structure converged again in HSE06. At each charge DFT relaxed starting structures about the site, and for a full shell that stayed there a learned potential proposed more. The lowest form at the site was taken, which needn't be the lowest in the cell. Where hops were searched, it then settled, step by step, into any lower minimum that it reaches with its electrons kept, either over less than 0.2 eV or, if that minimum is no hop away, by a way no higher than its lowest hop. Values are for the settled form unless they say otherwise. A vacancy lies at that O site of the perfect film which is left over when all O are matched to those by the least movement, so it can move while trapped electrons stay on some of the same metals. An ionised one often settles at another site, and its main level then includes that move. Annealing, which wasn't done, would let an ionised one find lower sites and the glass close up further about it, and so raise its levels. Where no other start held two electrons, some moved metals or an O by 1 to 3 Å to make room for them, and how fast such a form arises is unknown. A hop moves an O or H by over 1.5 Å to another site, or changes what an H is bonded to. It keeps any trapped electrons at every minimum and saddle on its way, and in r²SCAN has a barrier back of at least 0.15 eV. Its barrier is r²SCAN's highest saddle over the start, with no zero-point energy or correction for images. Where it has several, those within 0.1 eV of that one were tested too, and some lower ones, as where its prefactor is large. Its rate adds the waiting time over any of them that lengthens the wait by a quarter or more in some method. An untested one may still be the slowest. A rate is along that one way, and counts no time in any minimum but the start. A hop's end may fall further. A single hop may be undone, so these aren't the activation energies of diffusion. Climbing-image nudged elastic bands (NEBs) ran towards the likeliest neighbouring minima. A saddle was sought at each hump, and any that converged was relaxed down both sides, until saddles, or NEBs with no hump, joined the two ends, or a few rounds had run. The lowest hops found are given, with each sort of end in turn. Rates are from harmonic transition-state theory with quantum modes and no thermal expansion, times Skodje and Truhlar's tunnelling factor for a parabolic barrier. A prefactor is one saddle's rate divided by exp(−barrier/kT), so it includes the zero-point energy, which the barrier leaves out. Every method's rate has r²SCAN's prefactor, in which any other mode within 15 cm⁻¹ of zero counts as 15. The modes are the whole cell's, at the lower cutoff. Structures and charges are r²SCAN's. A metal counts as bonded to O and to H within 2.6 and 2.35 Å for Sn and 2.5 and 2.25 Å for Zn. A bond to O is broken or made if it passes that by 0.15 Å on both sides. Coordinates are in Å from the O, the vacant site, the H or the middle of two H.", "film's_making": "The film is modelled by 6 cubic and periodic cells of 152 atoms, with no surface and no hydrogen of their own. They're fully oxidised (Sn at +4, Zn at +2), so no cation dopes them, and they have no carriers. A learned potential cooled each from a melt, at 30 K/ps from 1,900 to 700 K, at no pressure. Its cations began mixed at random, and cells so small can't show whether they would separate. r²SCAN relaxed the cells to zero pressure, though a cube keeps a shear stress, mostly of 1 to 2 GPa, and aged them: it put a vacancy (neutral, and +2) or a proton at each O, or a hydride beside each metal atom, relaxed, undid that and relaxed again, and kept forms that were over 0.04 eV lower with no O–O or metal–metal bond. A wider search can still find lower ones. A sputtered or ALD film isn't made so, and its structure may differ.", "known_errors": "A random sample of defects was repeated, across some tens of amorphous oxides of In or Sn with various other cations. At the same structures, 55 r²SCAN barriers differed in VASP by 0.04 eV (root mean square; 5% of their mean). Against the RPA at the same structures, 227 barriers differed by 14% of their mean in r²SCAN, 8% in HSE06, 7% in DD-PBE0 and 18% in HISS (root mean squares). On average r²SCAN's were 7% lower, and HISS's 7% higher. The following tests are of the same methods in amorphous In–Ga–Zn oxides, and not in this film. At 34 sites r²SCAN's search was repeated with twice the effort and another seed. Of their 50 lowest barriers, 37 stayed within 0.05 eV. The rest moved by a median of 24%, and three several-fold, mostly as the defect began in another form. At the full cutoff and with opposite finite differences, 12 hops' r²SCAN prefactors moved by 0.08 of a decade (root mean square; 20%), but the harmonic approximation itself wasn't tested. Converged again in cells eight times as large, in r²SCAN at the lower cutoff, 61 barriers moved by 0.10 eV (root mean square; 12% of their mean), and most where the defect rearranges the film widely. Nine more had saddles whose filled level lay over r²SCAN's conduction edge or within 0.3 eV of it, and at least four of those ionised. Even with their electrons kept at the defect, the nine fell by 25% on average (17% in HSE06 at those structures), and two by over 75%. ", "lab_check": "Nothing that this method gives for defects in this film has been checked against measurements. Against six measured amorphous oxides with Sn or Mg, HSE06's gaps were on average 31% too narrow, and HISS's and DD-PBE0's 12 and 15% off (root mean squares). What follows is of the same method in oxides of In, Ga and Zn alone. We found no measured barrier or rate that is known to be this defect's, so these values are unchecked. Models of films' anneals and transistors' drift that were built on like calculations have missed their tests against measurements.", "cell": {"atoms": "Sn38 Zn19 O95", "side_Å": 12.4, "film's_density_g/cm³": 6.33}, "site": "cell 5, site 134 (Sn3), an O that was chosen at random, apart from its cell's others", "charges": [{"charge": "+2", "start": {"vacant_O_site_in_the_perfect_film": {"its_metals_(and_how_many_O_each_has)": "Sn at 2.06 Å (5 O), Sn at 2.12 Å (6 O), Sn at 2.20 Å (6 O)", "Bader_charge_e": -1.31, "electron's_potential_energy_over_the_mean_at_O_eV": -0.25}}, "search": "11 relaxations at neighbouring places, 9 NEBs and 9 saddles", "hops": [{"hop": "the vacancy moves", "saddles_on_the_way": 1, "film's_change": {"furthest_move": "O by 2.86 Å", "move_over_0.5_Å": "2 O, 2 Zn and 1 Sn", "bonds_broken": "1 Sn–O and 3 Zn–O", "bonds_made": "2 Sn–O and 3 Zn–O"}, "saddle": {"its_unstable_mode_moves_most": "O", "moving_O's_metals": "Zn at 1.90 Å (4 O), Sn at 1.97 Å (6 O), Zn at 2.31 Å (5 O)", "atoms_within_3.5_Å_of_the_moving_O_xyz": "O 0.00 0.00 0.00; Zn -0.98 -0.12 1.63; Sn 1.63 -0.37 -1.05; Zn -1.28 -1.61 -1.05; O 0.84 0.89 -2.34; O -1.70 -1.87 0.83; Sn -1.00 1.76 -1.79; O 0.46 -1.75 -2.13; O -2.08 -0.07 -1.94; O 2.78 0.23 0.59; O -0.85 1.51 2.62; O -1.80 2.69 -0.12; O -3.08 0.57 1.11", "imaginary_wavenumber_cm⁻¹": 111}, "end": {"metals_about_the_emptied_site": "Sn2Zn"}, "end_over_the_start_eV": {"r²SCAN": -1.91, "HSE06": -1.84, "DD-PBE0": -1.85, "HISS": -1.88, "HSE06, relaxed": -1.83}, "barrier_eV": {"r²SCAN": 0.23, "HSE06": 0.25, "DD-PBE0": 0.26, "HISS": 0.29, "HSE06, relaxed": 0.25}, "barrier's_range_across_methods": {"eV": 0.05, "percent_of_their_mean": 21}, "zero-point_change_eV": -0.02, "rates": {"100 °C": {"prefactor_THz": 11.0, "log10_of_the_rate_per_second": {"r²SCAN": 9.9, "HSE06": 9.6, "DD-PBE0": 9.6, "HISS": 9.2, "HSE06, relaxed": 9.6}, "range_in_decades": 0.7}, "250 °C": {"prefactor_THz": 10.0, "log10_of_the_rate_per_second": {"r²SCAN": 10.8, "HSE06": 10.6, "DD-PBE0": 10.6, "HISS": 10.3, "HSE06, relaxed": 10.6}, "range_in_decades": 0.5}, "400 °C": {"prefactor_THz": 10.0, "log10_of_the_rate_per_second": {"r²SCAN": 11.3, "HSE06": 11.1, "DD-PBE0": 11.1, "HISS": 10.9, "HSE06, relaxed": 11.1}, "range_in_decades": 0.4}}}, {"hop": "the vacancy moves", "saddles_on_the_way": 1, "film's_change": {"furthest_move": "O by 1.77 Å", "move_over_0.5_Å": "2 O and 1 Zn", "bonds_broken": "2 Sn–O and 2 Zn–O", "bonds_made": "1 Sn–O and 3 Zn–O"}, "saddle": {"its_unstable_mode_moves_most": "O", "moving_O's_metals": "Sn at 1.92 Å (4 O), Sn at 1.98 Å (5 O)", "atoms_within_3.5_Å_of_the_moving_O_xyz": "O 0.00 0.00 0.00; Sn 0.69 -0.75 1.62; Sn -0.44 -0.20 -1.92; O -2.05 0.84 -1.19; Zn -2.48 0.14 0.55; O 1.21 -1.46 -1.95; O 1.87 0.79 1.96; O -0.93 -0.70 2.65; Sn 2.03 2.13 0.41; O 1.21 2.50 -1.41; O 1.78 -2.33 1.78; O 3.35 0.81 -0.44", "imaginary_wavenumber_cm⁻¹": 135}, "end": {"metals_about_the_emptied_site": "Sn3"}, "end_over_the_start_eV": {"r²SCAN": -0.11, "HSE06": -0.13, "DD-PBE0": -0.12, "HISS": -0.14}, "barrier_eV": {"r²SCAN": 0.41, "HSE06": 0.36, "DD-PBE0": 0.37, "HISS": 0.36, "HSE06, relaxed": 0.35}, "barrier's_range_across_methods": {"eV": 0.06, "percent_of_their_mean": 16}, "zero-point_change_eV": -0.01, "rates": {"100 °C": {"prefactor_THz": 20.0, "log10_of_the_rate_per_second": {"r²SCAN": 7.8, "HSE06": 8.4, "DD-PBE0": 8.4, "HISS": 8.4, "HSE06, relaxed": 8.6}, "range_in_decades": 0.8}, "250 °C": {"prefactor_THz": 20.0, "log10_of_the_rate_per_second": {"r²SCAN": 9.4, "HSE06": 9.8, "DD-PBE0": 9.8, "HISS": 9.9, "HSE06, relaxed": 10.0}, "range_in_decades": 0.6}, "400 °C": {"prefactor_THz": 21.0, "log10_of_the_rate_per_second": {"r²SCAN": 10.3, "HSE06": 10.6, "DD-PBE0": 10.6, "HISS": 10.6, "HSE06, relaxed": 10.7}, "range_in_decades": 0.4}}, "notes": ["At the end, relaxing in HSE06 led to another structure, with a move of 0.8 Å, so that has no value."]}, {"hop": "the vacancy moves", "saddles_on_the_way": 1, "film's_change": {"furthest_move": "O by 1.73 Å", "move_over_0.5_Å": "6 O, 1 Zn and 1 Sn", "bonds_broken": "2 Sn–O and 2 Zn–O", "bonds_made": "2 Sn–O and 1 Zn–O"}, "saddle": {"its_unstable_mode_moves_most": "O", "moving_O's_metals": "Sn at 2.09 Å (6 O), Sn at 2.09 Å (6 O), Sn at 2.45 Å (5 O), Sn at 2.53 Å (6 O)", "atoms_within_3.5_Å_of_the_moving_O_xyz": "O 0.00 0.00 0.00; Sn -1.14 1.48 -0.93; Sn 1.01 -1.78 -0.38; Sn -0.28 0.92 2.25; O -0.42 2.32 0.84; Sn 2.15 0.97 -0.91; O 2.47 -0.45 0.59; O 0.66 1.64 -2.12; O 0.21 -2.66 1.21; O 0.77 -0.63 2.82; O -2.32 -0.01 -1.94; O 0.03 -2.45 -1.94; O 2.67 -1.05 -1.77; O -2.31 -2.52 -0.10; O 2.59 2.28 0.51", "imaginary_wavenumber_cm⁻¹": 102}, "end": {"metals_about_the_emptied_site": "Sn3"}, "end_over_the_start_eV": {"r²SCAN": 0.12, "HSE06": 0.15, "DD-PBE0": 0.16, "HISS": 0.22, "HSE06, relaxed": 0.14}, "barrier_eV": {"r²SCAN": 0.45, "HSE06": 0.52, "DD-PBE0": 0.54, "HISS": 0.66, "HSE06, relaxed": 0.53}, "barrier's_range_across_methods": {"eV": 0.21, "percent_of_their_mean": 38}, "zero-point_change_eV": -0.05, "rates": {"100 °C": {"prefactor_THz": 9.6, "log10_of_the_rate_per_second": {"r²SCAN": 6.9, "HSE06": 5.9, "DD-PBE0": 5.7, "HISS": 4.1, "HSE06, relaxed": 5.9}, "range_in_decades": 2.8}, "250 °C": {"prefactor_THz": 8.0, "log10_of_the_rate_per_second": {"r²SCAN": 8.5, "HSE06": 7.9, "DD-PBE0": 7.7, "HISS": 6.5, "HSE06, relaxed": 7.8}, "range_in_decades": 2.0}, "400 °C": {"prefactor_THz": 7.3, "log10_of_the_rate_per_second": {"r²SCAN": 9.5, "HSE06": 9.0, "DD-PBE0": 8.8, "HISS": 7.9, "HSE06, relaxed": 8.9}, "range_in_decades": 1.5}}}]}, {"charge": "0", "start": {"vacant_O_site_in_the_perfect_film": {"its_metals_(and_how_many_O_each_has)": "Sn at 2.06 Å (5 O), Sn at 2.12 Å (6 O), Sn at 2.20 Å (6 O)", "Bader_charge_e": -1.31, "electron's_potential_energy_over_the_mean_at_O_eV": -0.25}, "trapped_electrons": {"of_the_highest_filled_level": "Sn with 3 O has 23% (and gains 0.97 e)"}}, "search": "12 relaxations at neighbouring places, 15 NEBs and 14 saddles", "ionising": "It can give electrons to the conduction band. In r²SCAN the lowest such way found has its top 0.67 eV over the start. That is only an upper bound, and has no rate, since the band lies well over its true edge at this k-point. That way is lower than any hop that was found at this charge, so in r²SCAN it would probably ionise first.", "hops": [{"hop": "the vacancy moves", "saddles_on_the_way": 3, "film's_change": {"furthest_move": "O by 2.92 Å", "move_over_0.5_Å": "3 O, 2 Sn and 1 Zn", "bonds_broken": "2 Sn–O and 2 Zn–O", "bonds_made": "4 Sn–O and 2 Zn–O"}, "saddle": {"its_unstable_mode_moves_most": "O", "moving_O's_metals": "Sn at 1.97 Å (5 O), Sn at 2.20 Å (6 O)", "atoms_within_3.5_Å_of_the_moving_O_xyz": "O 0.00 0.00 0.00; Sn -1.56 -0.72 0.98; Sn 0.47 1.91 -0.98; O -0.62 0.79 -2.38; O 2.23 -1.62 0.65; O 2.22 0.92 -1.58; O -2.67 0.90 0.59; Zn -0.02 -1.11 -2.67; Sn 1.34 1.78 1.95; Zn -2.49 0.85 -1.39; O -0.58 -2.26 1.89; Sn 0.77 -3.09 0.64; O -0.99 3.16 -0.25; Sn 3.11 -0.81 -1.03; O 1.88 -1.62 -2.34; O -2.46 -1.01 -2.16", "imaginary_wavenumber_cm⁻¹": 128}, "end": {"trapped_electrons": {"of_the_highest_filled_level": "Sn with 5 O has 16% (and gains 0.61 e), Sn with 5 O has 13% (and gains 0.50 e)", "closest_of_those_metals": "Sn–Sn at 2.95 Å, against 3.12 in the perfect film"}, "metals_about_the_emptied_site": "Sn2Zn"}, "end_over_the_start_eV": {"r²SCAN": 0.19, "HSE06": 0.3, "DD-PBE0": 0.32, "HISS": 0.49, "HSE06, relaxed": 0.31}, "barrier_eV": {"r²SCAN": 1.78, "HSE06": 1.93, "DD-PBE0": 1.98, "HISS": 2.26, "HSE06, relaxed": 1.94}, "barrier's_range_across_methods": {"eV": 0.48, "percent_of_their_mean": 24}, "zero-point_change_eV": -0.05, "rates": {"100 °C": {"prefactor_THz": 160.0, "log10_of_the_rate_per_second": {"HSE06": -11.9, "DD-PBE0": -12.5, "HISS": -16.4, "HSE06, relaxed": -12.0}, "range_in_decades": 4.5}, "250 °C": {"prefactor_THz": 130.0, "log10_of_the_rate_per_second": {"HSE06": -4.5, "DD-PBE0": -4.9, "HISS": -7.7, "HSE06, relaxed": -4.5}, "range_in_decades": 3.2}, "400 °C": {"prefactor_THz": 130.0, "log10_of_the_rate_per_second": {"HSE06": -0.3, "DD-PBE0": -0.7, "HISS": -2.8, "HSE06, relaxed": -0.4}, "range_in_decades": 2.5}}, "notes": ["At the saddle, in r²SCAN, the highest filled level lies over the conduction edge or within 0.3 eV of it, so in a larger cell the band may take its electrons."]}], "notes": ["The search went on past any minimum in which its electrons stayed on the same two metals, or in the same lone pair of a Sn, Sb or Ge, and counted that as its own site."]}], "note_on_the_runs": "A run of rough relaxations has up to four, with the time of all and the steps of the longest.", "run_times": ["rough r²SCAN relaxations of a search, in our DFT code, 6 runs (151 atoms): 274 to 1,027 s each on 4 vCPUs (AMD EPYC, AMD EPYC 9755, Intel Xeon).", "rough r²SCAN bands, with their saddles and descents, in our DFT code, 24 runs (151 atoms): 276 to 1,928 s each on 4 vCPUs (AMD EPYC, AMD EPYC 9755, Intel Xeon).", "r²SCAN saddle search and single point, in our DFT code, 5 runs (151 atoms): 236 to 317 s each on 8 vCPUs (AMD EPYC, AMD EPYC 9755).", "single points in HSE06, DD-PBE0, HISS, with the search for lower states, in our DFT code, 8 runs (151 atoms): 34 to 86 s each on one H100.", "HSE06 saddle search and single point, in our DFT code, 4 runs (151 atoms): 27 to 35 s each on one H100.", "r²SCAN relaxation and single point, in our DFT code, 4 runs (151 atoms): 192 to 260 s each on 8 vCPUs (AMD EPYC, AMD EPYC 9755).", "HSE06 relaxation and single point, in our DFT code, 4 runs (151 atoms): 21 to 26 s each on one H100.", "the whole cell's rough r²SCAN force constants, by finite differences, in our DFT code, 6 runs (151 atoms): 133 to 193 s each on one H100."]}